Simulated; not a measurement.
{"property": "nucleation of a metal on a surface: a small cluster, flat against heaped", "metal": "Ag", "atoms": 6, "substrate": "Ti(0001)", "series": ["Ag clusters on Ti(0001), by the number of atoms", "Clusters of 6 atoms on Ti(0001), by the metal", "Clusters of 6 Ag atoms, by the substrate"], "slab": "The slab was cut from the bulk crystal, and its lowest 32 atoms are held. Its cell has 64 atoms.", "method": "Plane-wave PAW DFT, with a dipole correction, a 3×3 k-mesh and 0.15 eV of Gaussian smearing, from which the energies are extrapolated to none. PBEsol (cutoff 420 eV) chose the structures. r²SCAN+rVV10 (450 eV) and RPBE (420 eV) relaxed those again wherever they give a value, with no wider search. Each of these has its own lattice constant, with r²SCAN+rVV10's c/a. In the DFT code each final energy had a search for lower electronic states with collinear spins, which doesn't try every magnetic order. There is no spin–orbit, zero-point or thermal term, and no vibrations were calculated. The free atom is in each method's lowest state, which needn't be the real atom's.", "search": "The learned potentials PET-MAD-S v1.6.0 and PET-OMat-S v1.0.0 (with D3) relaxed 240 random, grown and altered starts, and any that split or came within 4.3 Å of its periodic image was dropped. PBEsol at 420 eV on a 2×2 k-mesh shifted off Γ began to relax 21 of their low structures, and went on with 8, of which 4 had the full settings. A potential also chose some of the relaxations' steps, but every structure here ends on DFT's own forces (at most 0.06 eV/Å, or 0.08 in the other relaxed methods).", "definitions": "A cluster is heaped if an atom sits on top of others, or stands over 1.2 Å above one and clearly further from the slab, so an upright one counts. Any other is called flat, and can be tilted, puckered or even three-dimensional. Either may be a saddle. One under which a bond of the slab has parted counts apart, as reacted. Reactions, alloying and defects weren't searched for. But for their difference, the energies are of the lower of flat and heaped, and a positive binding is a gain.", "known_errors": "This method missed our own marks against measurements. In r²SCAN+rVV10, dimers' binding on metals had a median error of 47% (0.09 eV; always guessing the measured median gives 34%), too strong in 6 of 14, with the right sign in 10 of 11 changes over 0.1 eV. Lone atoms' binding, nearly all on metals, had a median error of 26% (0.53 eV; always guessing the measured median gives 15%), too strong in 21 of 26, with the right sign in 48 of 62 changes over 0.1 eV. Whether the flat cluster of six is the lower gave the observed wetting in 50 of 59 pairs, and wrongly said 'wets' in 9 and 'does not wet' in 0, while guessing that metals alone are wetted gets 50. No nitride, silica or passivated face was among these. A search of twice the effort from another seed, on 25 random pairs of this sort, ended over 0.1 eV lower for 8 of 129 structures and as much higher for 1 (by at most 1.2 eV, or 11% of that one's binding against free atoms). It found 6 forms that the first hadn't, and missed 3. With a denser mesh (and a metal one layer thicker) or a wider sheet, the binding per atom of 12 clusters of four against free atoms moved by at most 0.09 eV (2%). Heaped less flat moved by at most 0.11 eV (10% of its mean size), but for one case whose new search missed the lowest heap, by 2.0 eV.", "doubts": ["Some of these results are doubtful; see the notes after them."], "energies_eV": {"heaped less flat, for the whole cluster (positive if flat is lower)": {"PBEsol": 1.22, "r²SCAN+rVV10": 1.0, "RPBE": 0.98}, "binding per atom, against lone adatoms": {"PBEsol": 0.11, "r²SCAN+rVV10": 0.24, "RPBE": 0.06}, "binding of the last atom, against a lone adatom": {"PBEsol": 0.2, "r²SCAN+rVV10": 0.34, "RPBE": 0.11}, "energy per atom over the bulk metal": {"PBEsol": -0.31, "r²SCAN+rVV10": -0.09, "RPBE": -0.45}, "binding per atom, against free atoms": {"PBEsol": 3.4, "r²SCAN+rVV10": 3.26, "RPBE": 2.47}, "binding against two clusters, of 4 and 2 atoms": {"PBEsol": 0.25, "r²SCAN+rVV10": 0.46, "RPBE": 0.1}, "binding against two clusters, of 3 and 3 atoms": {"PBEsol": 0.21, "r²SCAN+rVV10": 0.48, "RPBE": 0.03}}, "agreement_on_the_sign": {"heaped less flat, for the whole cluster (positive if flat is lower)": "all 3 methods agree", "binding per atom, against lone adatoms": "all 3 methods agree"}, "structures_in_PBEsol": {"surface_cell_ang": [[11.6, 0.0], [5.8, 10.05]], "flat": {"shape": "planar", "raised_atoms": 0, "distances_between_neighbours_ang": [2.9, 2.9, 2.9, 2.9, 2.9, 2.9, 2.97, 2.98, 2.98], "each_atom's_nearest_in_the_slab_ang": ["Ti 2.71, Ti 2.71, Ti 2.75", "Ti 2.71, Ti 2.71, Ti 2.75", "Ti 2.76, Ti 2.78, Ti 2.78", "Ti 2.76, Ti 2.78, Ti 2.78", "Ti 2.77, Ti 2.77, Ti 2.77", "Ti 2.71, Ti 2.71, Ti 2.75"], "heights_over_the_clean_slab's_highest_atom_but_H_ang": [2.09, 2.09, 2.18, 2.18, 2.18, 2.09], "largest_move_of_a_slab_atom_but_H_ang": 0.15, "atoms'_Hirshfeld_moments_muB": [0.0, 0.0, 0.0, 0.0, 0.0, 0.0], "moment_of_the_cell_muB": 12.1, "work_function_eV": 3.94, "binding_within_the_cluster_lifted_off_and_frozen_eV": 8.97, "binding_of_that_frozen_cluster_to_the_slab_eV": 11.42, "distance_to_its_periodic_image_ang": 5.8, "atoms_from_its_middle_ang": ["Ag 0.00 -3.35 -0.05", "Ag 2.90 1.67 -0.04", "Ag 0.00 1.72 0.04", "Ag 1.49 -0.86 0.05", "Ag -1.49 -0.86 0.04", "Ag -2.90 1.68 -0.04"], "nearest_slab_atoms_ang": ["Ti -1.49 -2.55 -2.16", "Ti 2.95 -0.02 -2.16", "Ti -2.95 -0.02 -2.16", "Ti 1.46 2.57 -2.16", "Ti -1.45 2.57 -2.16", "Ti 1.50 -2.55 -2.16", "Ti 0.00 -5.09 -2.18", "Ti -4.41 2.55 -2.18", "Ti 4.41 2.55 -2.18", "Ti 0.00 0.00 -2.12"]}, "heaped": {"shape": "three-dimensional", "raised_atoms": 1, "distances_between_neighbours_ang": [2.76, 2.77, 2.78, 2.79, 2.93, 2.93, 2.96, 2.97, 2.98, 2.98], "each_atom's_nearest_in_the_slab_ang": ["Ti 2.67, Ti 2.78, Ti 2.84", "Ti 2.70, Ti 2.79, Ti 2.81", "Ti 2.70, Ti 2.79, Ti 2.82", "Ti 4.32", "Ti 2.66, Ti 2.77, Ti 2.77", "Ti 2.67, Ti 2.79, Ti 2.82"], "heights_over_the_clean_slab's_highest_atom_but_H_ang": [2.14, 2.15, 2.14, 3.97, 2.13, 2.15], "largest_move_of_a_slab_atom_but_H_ang": 0.15, "atoms'_Hirshfeld_moments_muB": [0.0, 0.0, 0.0, 0.0, 0.0, 0.0], "moment_of_the_cell_muB": 12.7, "work_function_eV": 4.21, "binding_within_the_cluster_lifted_off_and_frozen_eV": 8.56, "binding_of_that_frozen_cluster_to_the_slab_eV": 10.61, "distance_to_its_periodic_image_ang": 6.3, "atoms_from_its_middle_ang": ["Ag 2.60 -0.21 -0.30", "Ag -1.43 0.90 -0.30", "Ag 0.06 -1.68 -0.30", "Ag 0.57 0.33 1.53", "Ag -2.92 -1.68 -0.32", "Ag 1.12 2.35 -0.30"], "nearest_slab_atoms_ang": ["Ti -1.56 -0.89 -2.47", "Ti 1.32 -0.87 -2.55", "Ti -0.11 1.60 -2.55", "Ti -3.03 -3.44 -2.45", "Ti -4.50 -0.88 -2.44", "Ti 4.23 -0.87 -2.45", "Ti -0.15 -3.44 -2.45", "Ti 1.34 4.12 -2.44", "Ti -3.06 1.61 -2.45", "Ti 2.80 1.63 -2.46"]}}, "lone_adatom": {"binding_against_the_free_atom_eV": {"PBEsol": 3.29, "r²SCAN+rVV10": 3.02, "RPBE": 2.4}, "in_PBEsol": {"each_atom's_nearest_in_the_slab_ang": ["Ti 2.68, Ti 2.69, Ti 2.71"], "heights_over_the_clean_slab's_highest_atom_but_H_ang": [2.01], "largest_move_of_a_slab_atom_but_H_ang": 0.1, "atoms'_Hirshfeld_moments_muB": [0.0], "moment_of_the_cell_muB": 14.9, "work_function_eV": 4.34}}, "free_atom's_unpaired_electrons": {"PBEsol": 1.0, "r²SCAN+rVV10": 1.0, "RPBE": 1.0}, "bulk_metal_cohesive_energy_eV": {"PBEsol": 3.09, "r²SCAN+rVV10": 3.17, "RPBE": 2.02}, "clean_slab_in_PBEsol": {"work_function_eV": 4.47}, "other_runs": "Those of the lone adatom, the clean slab and the other references are in this pair's record of two atoms, and each smaller cluster's in its own.", "notes_on_the_results": {"doubts": ["With 4 and 6 Ag a learned potential gave a lower structure that came too near its periodic image, such as an endless chain, so a larger cell may hold a lower and longer shape.", "The program questioned the state or energy of the lone adatom in PBEsol (unconfirmed_state), the flat cluster of 5 in PBEsol (unconfirmed_state), the heaped cluster of 5 in PBEsol (unconfirmed_state), the flat cluster in PBEsol (unconfirmed_state), the heaped cluster in PBEsol (unconfirmed_state) and the clean slab in PBEsol (unconfirmed_state).", "The clean slab is magnetic in PBEsol, r²SCAN+rVV10 and RPBE, which may be an artefact, and the energies there include whatever of that magnetism the metal quenches."]}, "run_times": ["search for a cluster's structures on the learned potential PET-MAD-S v1.6.0 (70 atoms): 430 s on 8 vCPUs (Intel Xeon).", "search for a cluster's structures on the learned potential PET-OMat-S v1.0.0 (70 atoms): 349 s on 8 vCPUs (AMD EPYC).", "PBEsol points of a first look at a cluster (first steps chosen on PET-MAD-S v1.6.0, corrected to them), in the DFT code, 5 runs (70 atoms): 170 to 272 s each on 8 vCPUs (AMD EPYC, AMD EPYC 9755).", "PBEsol points of a first look at a cluster (first steps chosen on PET-OMat-S v1.0.0, corrected to them), in the DFT code, 16 runs (70 atoms): 139 to 493 s each on 8 vCPUs (AMD EPYC, AMD EPYC 9755, Intel Xeon).", "PBEsol points that relax a cluster (first steps chosen on PET-MAD-S v1.6.0, corrected to them), in the DFT code, 2 runs (70 atoms): 98 to 267 s each on 8 vCPUs (AMD EPYC, AMD EPYC 9755).", "PBEsol points that relax a cluster, with the search for lower states (first steps chosen on PET-MAD-S v1.6.0, corrected to them), in the DFT code, 2 runs (70 atoms): 927 to 1,664 s each on 16 vCPUs (AMD EPYC).", "PBEsol points that relax a cluster, with the search for lower states (first steps chosen on PET-OMat-S v1.0.0, corrected to them), in the DFT code, 2 runs (70 atoms): 1,266 to 2,245 s each on 16 vCPUs (AMD EPYC, Intel Xeon 6975P-C).", "r²SCAN+rVV10 points that relax a cluster, with the search for lower states (first steps chosen on PET-MAD-S v1.6.0, corrected to them), in the DFT code (70 atoms): 590 s on 16 vCPUs (AMD EPYC).", "RPBE points that relax a cluster, with the search for lower states (first steps chosen on PET-MAD-S v1.6.0, corrected to them), in the DFT code (70 atoms): 383 s on 16 vCPUs (AMD EPYC).", "PBEsol single points of a cluster lifted off its slab, with the search for lower states, in the DFT code, 2 runs (6 atoms): 22 to 97 s each on 8 vCPUs (Intel Xeon).", "r²SCAN+rVV10 points that relax a cluster, with the search for lower states (first steps chosen on PET-OMat-S v1.0.0, corrected to them), in the DFT code (70 atoms): 805 s on 16 vCPUs (AMD EPYC).", "RPBE points that relax a cluster, with the search for lower states (first steps chosen on PET-OMat-S v1.0.0, corrected to them), in the DFT code (70 atoms): 326 s on 16 vCPUs (AMD EPYC)."]}